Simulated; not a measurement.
{"title": "Ordered monolayers of R–SO₃H (R = dodecyl) on bare GaN(10-10)", "method": "Plane-wave PAW DFT in VASP 6.6.1, at 0 K with no vibrations. rev-vdW-DF2 relaxed the structures, and r²SCAN+rVV10, optB88-vdW and BEEF-vdW are single points on those. The three vdW-DFs use VASP's recommended PAW datasets at 500 eV, and r²SCAN+rVV10 harder ones at 600 eV. The single points have real-space projectors, a dipole correction and on a metal a finer mesh of k-points than the relaxations. Smearing is Gaussian, of 0.15 eV on a metal and otherwise 0.03, and energies are extrapolated to none. At each density, rigid molecules with extended chains were packed from random starts, the learned potential PET-MAD-S with D3 relaxed and varied the best of those, and DFT relaxed the lowest few. The free molecule is the lowest of up to four conformers, with its chain extended. A second search on the potential began from the lowest arrangements of the heads and their protons that it had found with ethyl tails.", "known_errors": "This kind of calculation missed our marks against measured monolayers, each of which was compared at its measured density, or else at the one with the lowest energy per molecule. For 33 layers the change of work function was off by 0.5 to 0.6 eV (69 to 87%, by the functional), mostly too negative, which is about as poor as guessing one value. Only 8 of those were measured from a clean face, and there rev-vdW-DF2 was off by 0.4 eV (56%). The tilts of 22 were off by 23° (109%), mostly too large. The thicknesses of 13 were off by 18%, and the densities of 18 by 19%, both mostly too small. The energies are unchecked. A second, harder search of 55 random layers found a packing over 0.1 eV lower for 3 of them, by up to 0.3 eV (16%). It moved their changes of work function, which depend strongly on the packing, by about 0.14 eV (12%) on average, and by up to 1.6 eV. Finer k-points moved 16 layers' energies by at most 0.02 eV (0.3% on average). The layer is a perfect crystal with at most three molecules in its cell, on a flat face. So small a cell can space the heads unevenly, which overstates a layer's crowding. A real layer has disordered chains, domains and pinholes, and may rebuild the face, as thiolates do on Cu, Ag and Au by binding adatoms. The search started from the stated form of the head, with acidic protons free to move, so another form may be lower. No barrier to forming the layer, or to its falling apart, was calculated. The energies leave out the entropy that a gas loses on binding, and any solvent, so they don't by themselves say which density forms. ", "face": {"name": "bare GaN(10-10)", "made": "The slab was cut from the bulk crystal, with 4 bilayers and a bare, relaxed back. The lowest 2 are held. It keeps the lattice constants of r²SCAN+rVV10, and was relaxed again in each layer's own cell."}, "molecule": {"formula": "C₁₂H₂₆O₃S", "smiles": "OS(=O)(=O)CCCCCCCCCCCC", "R": "dodecyl"}, "equation": "R–SO₃H → RSO₃* + H*", "notation": "* marks what is on the face, and a negative energy is downhill from the clean face and the gas. The H* is on one of the face's anions. A tilt is from the face's normal, and the thickness runs from the clean face's highest atom to each molecule's highest, both other than H, and is averaged over the cell's molecules. The change of work function is that of the vacuum level over the face, against that under the slab. It leaves out band bending.", "layers": [{"molecules_per_nm²": 4.06, "area_per_molecule_Å²": 24.7, "molecules_in_the_cell": 2, "k_points": "2×3", "energy_of_the_equation_per_molecule_eV": {"rev-vdW-DF2": -4.35, "r²SCAN+rVV10": -4.7, "optB88-vdW": -4.94, "BEEF-vdW": -3.86}, "energy_per_area_in_rev-vdW-DF2_eV_per_nm²": -17.6, "change_of_work_function_eV": {"rev-vdW-DF2": -0.1, "r²SCAN+rVV10": -0.02, "optB88-vdW": -0.09, "BEEF-vdW": 0.03}, "tilt_of_each_tail_degrees": [45, 44], "thickness_Å": 13.8, "gauche_bonds_within_the_cell's_tails": 0, "each_molecule's_bonds_to_the_face_Å": ["O–Ga 1.92", "O–Ga 1.98, O–Ga 2.00"], "packings_relaxed_with_the_potential": 476, "DFT's_other_packings_above_it_eV_per_molecule": [0.06, 0.06]}, {"molecules_per_nm²": 3.04, "area_per_molecule_Å²": 32.9, "molecules_in_the_cell": 1, "k_points": "3×3", "energy_of_the_equation_per_molecule_eV": {"rev-vdW-DF2": -4.7, "r²SCAN+rVV10": -5.02, "optB88-vdW": -5.24, "BEEF-vdW": -4.37}, "energy_per_area_in_rev-vdW-DF2_eV_per_nm²": -14.3, "change_of_work_function_eV": {"rev-vdW-DF2": -0.39, "r²SCAN+rVV10": -0.33, "optB88-vdW": -0.39, "BEEF-vdW": -0.29}, "tilt_of_each_tail_degrees": [54], "thickness_Å": 11.7, "gauche_bonds_within_the_cell's_tails": 0, "each_molecule's_bonds_to_the_face_Å": ["O–Ga 1.98, O–Ga 2.03"], "packings_relaxed_with_the_potential": 240, "DFT's_other_packings_above_it_eV_per_molecule": [0.13, 0.16]}, {"molecules_per_nm²": 2.43, "area_per_molecule_Å²": 41.1, "molecules_in_the_cell": 2, "k_points": "1×3", "energy_of_the_equation_per_molecule_eV": {"rev-vdW-DF2": -4.61, "r²SCAN+rVV10": -4.98, "optB88-vdW": -5.15, "BEEF-vdW": -4.27}, "energy_per_area_in_rev-vdW-DF2_eV_per_nm²": -11.2, "change_of_work_function_eV": {"rev-vdW-DF2": -0.48, "r²SCAN+rVV10": -0.42, "optB88-vdW": -0.47, "BEEF-vdW": -0.39}, "tilt_of_each_tail_degrees": [67, 60], "thickness_Å": 9.5, "gauche_bonds_within_the_cell's_tails": 0, "each_molecule's_bonds_to_the_face_Å": ["O–Ga 1.96, O–Ga 2.07", "O–Ga 1.97, O–Ga 1.99"], "packings_relaxed_with_the_potential": 480, "DFT's_other_packings_above_it_eV_per_molecule": [0.02, 0.03]}], "between_the_densities": {"molecules_per_nm²_with_the_lowest_energy_per_molecule": {"rev-vdW-DF2": 3.04, "r²SCAN+rVV10": 3.04, "optB88-vdW": 3.04, "BEEF-vdW": 3.04}, "one_density_is_within_0.05_eV_of_the_lowest_in_every_method": true, "energy_of_each_added_molecule_eV": {"from 2.43 to 3.04 per nm²": {"rev-vdW-DF2": -5.0, "r²SCAN+rVV10": -5.2, "optB88-vdW": -5.6, "BEEF-vdW": -4.8}, "from 3.04 to 4.06 per nm²": {"rev-vdW-DF2": -3.3, "r²SCAN+rVV10": -3.8, "optB88-vdW": -4.0, "BEEF-vdW": -2.3}}, "note": "An added molecule's energy is a small difference between two layers, which magnifies their errors several times."}, "structure_of_one_layer": {"molecules_per_nm²": 4.06, "cell_Å": [[8.376, 4.547, 0.0], [-2.469, 4.547, 0.0], [0.0, 0.0, 48.0]], "atoms_Å": ["Ga 4.11 2.42 1.25 held", "N 3.26 3.99 1.00 held", "Ga 4.36 5.29 1.80 held", "N 3.43 7.00 1.88 held", "Ga 5.57 3.05 3.78 held", "N 4.65 4.75 3.73 held", "Ga 5.75 6.06 4.62 held", "N 4.81 7.78 4.65 held", "Ga 4.51 8.34 6.51", "N 6.04 5.51 6.51", "Ga -1.24 2.29 7.42", "N -2.18 3.99 7.43", "Ga -2.41 4.60 9.31", "N -0.92 1.73 9.28", "Ga 0.12 3.15 10.12", "N -0.78 4.78 10.19", "Ga 6.90 3.93 1.25 held", "N 6.05 5.51 1.00 held", "Ga -1.23 2.26 1.80 held", "N -2.16 3.97 1.88 held", "Ga -0.01 0.02 3.78 held", "N -0.94 1.72 3.73 held", "Ga 0.16 3.03 4.62 held", "N -0.77 4.75 4.65 held", "Ga -1.08 5.31 6.52", "N 0.46 2.48 6.49", "Ga 1.55 3.80 7.40", "N 0.63 5.52 7.42", "Ga 0.26 6.04 9.30", "N 1.86 3.23 9.24", "Ga 2.93 4.51 10.20", "N 2.04 6.21 10.18", "Ga 1.32 0.90 1.25 held", "N 0.46 2.48 1.00 held", "Ga 1.56 3.78 1.80 held", "N 0.64 5.49 1.88 held", "Ga 2.78 1.54 3.78 held", "N 1.86 3.24 3.73 held", "Ga 2.95 4.55 4.62 held", "N 2.02 6.26 4.65 held", "Ga 1.72 6.83 6.51", "N 3.26 4.00 6.49", "Ga 4.35 5.30 7.44", "N 3.42 7.02 7.46", "Ga 3.12 7.57 9.30", "N 4.65 4.73 9.35", "Ga 5.77 6.08 10.17", "N 4.84 7.77 10.17", "O -4.34 1.35 12.53", "S -3.00 1.19 13.10", "O -2.57 2.24 14.00", "O -2.01 1.03 11.92", "C -2.80 -0.39 13.90", "C -3.52 -0.54 15.24", "C -3.21 -1.92 15.82", "C -4.04 -2.25 17.06", "C -3.76 -3.65 17.61", "C -4.61 -4.01 18.82", "C -4.35 -5.42 19.36", "C -5.20 -5.77 20.58", "C -4.96 -7.18 21.11", "C -5.79 -7.53 22.34", "C -5.55 -8.95 22.85", "C -6.37 -9.29 24.09", "H -3.14 -1.14 13.17", "H -1.71 -0.50 14.02", "H -4.61 -0.41 15.10", "H -3.19 0.26 15.94", "H -2.14 -1.99 16.06", "H -3.39 -2.69 15.05", "H -3.85 -1.50 17.85", "H -5.12 -2.17 16.82", "H -2.68 -3.73 17.87", "H -3.92 -4.40 16.80", "H -5.68 -3.92 18.56", "H -4.43 -3.27 19.62", "H -3.28 -5.52 19.61", "H -4.54 -6.16 18.56", "H -5.00 -5.03 21.39", "H -6.27 -5.64 20.33", "H -3.88 -7.31 21.34", "H -5.17 -7.91 20.30", "H -5.57 -6.80 23.15", "H -6.87 -7.40 22.11", "H -5.78 -9.66 22.04", "H -4.47 -9.07 23.07", "H -7.45 -9.17 23.89", "H -6.20 -10.33 24.41", "H -6.11 -8.63 24.93", "O 2.95 3.39 11.86", "S 1.79 3.19 12.83", "O 0.53 2.97 12.05", "O 1.70 4.25 13.79", "C 2.09 1.66 13.66", "C 1.07 1.47 14.80", "C 1.36 0.17 15.55", "C 0.38 -0.07 16.70", "C 0.61 -1.43 17.38", "C -0.29 -1.69 18.58", "C -0.08 -3.08 19.18", "C -0.94 -3.38 20.40", "C -0.72 -4.79 20.95", "C -1.55 -5.12 22.19", "C -1.32 -6.54 22.71", "C -2.13 -6.86 23.96", "H 2.02 0.88 12.89", "H 3.12 1.71 14.03", "H 0.05 1.45 14.38", "H 1.12 2.33 15.48", "H 2.39 0.19 15.95", "H 1.31 -0.68 14.85", "H 0.47 0.74 17.45", "H -0.66 -0.02 16.33", "H 1.67 -1.50 17.69", "H 0.46 -2.22 16.62", "H -1.35 -1.57 18.29", "H -0.11 -0.92 19.36", "H 0.99 -3.21 19.45", "H -0.27 -3.84 18.40", "H -0.73 -2.64 21.20", "H -2.01 -3.25 20.15", "H 0.36 -4.92 21.19", "H -0.94 -5.53 20.16", "H -1.32 -4.39 23.00", "H -2.63 -4.98 21.96", "H -1.56 -7.26 21.91", "H -0.24 -6.68 22.92", "H -3.21 -6.74 23.78", "H -1.97 -7.90 24.30", "H -1.86 -6.20 24.80", "H 1.85 6.51 11.15", "H 4.68 8.08 11.14"]}, "run_times": ["rev-vdW-DF2 relaxation of a molecule in VASP, with the learned potential PET-MAD-S choosing the steps, 3 runs (42 atoms): 428 to 532 s each on 32 vCPUs (AMD EPYC, Intel Xeon).", "single points of a molecule in VASP, in rev-vdW-DF2, optB88-vdW, BEEF-vdW (42 atoms): 502 s on 32 vCPUs (AMD EPYC).", "single points of a molecule in VASP, in r²SCAN+rVV10 (42 atoms): 347 s on 32 vCPUs (AMD EPYC).", "search over packings with the learned potential PET-MAD-S and D3, 12 runs (72 to 164 atoms): 644 to 1,886 s each on 32 vCPUs (AMD EPYC, Intel Xeon).", "rev-vdW-DF2 relaxation in VASP, with the learned potential PET-MAD-S choosing the steps, 11 runs (74 to 164 atoms): 451 to 2,896 s each on 32 vCPUs (AMD EPYC, Intel Xeon).", "rev-vdW-DF2 relaxation in VASP, with the learned potential PET-MAD-S choosing the steps, 6 runs (32 to 48 atoms): 432 to 912 s each on 16 vCPUs (AMD EPYC, Intel Xeon).", "single points in VASP, in rev-vdW-DF2, optB88-vdW, BEEF-vdW, 4 runs (74 to 164 atoms): 447 to 3,141 s each on 32 vCPUs (AMD EPYC).", "single points in VASP, in r²SCAN+rVV10, 6 runs (32 to 164 atoms): 1,277 to 6,864 s each on 32 vCPUs (AMD EPYC, Intel Xeon).", "single points in VASP, in rev-vdW-DF2, with spin, 3 runs (74 to 164 atoms): 550 to 2,450 s each on 32 vCPUs (AMD EPYC).", "single points in VASP, in rev-vdW-DF2, optB88-vdW, BEEF-vdW, 2 runs (32 to 48 atoms): 982 to 1,422 s each on 16 vCPUs (Intel Xeon).", "search over packings with the learned potential PET-MAD-S and D3, 6 runs (44 to 74 atoms): 156 to 424 s each on 16 vCPUs (AMD EPYC, Intel Xeon)."]}